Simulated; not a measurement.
{"formula": "FrTaTeO6", "space_group": "P312", "property": "band gap", "method": {"name": "HSE06, without phonons or spin–orbit coupling, but for the values that name the coupling", "program": "dft", "known_error": "In our tests on 25 oxides of early transition metals to which it gave 2 to 4 eV, HSE06 missed the measured gap, mostly an edge of absorption, by 0.4 eV on average, and was usually too wide."}, "notes": ["The change that spin–orbit coupling makes to the gap is from HSE06 made self-consistent with it.", "The remaining notes are on the crystal's structure and ground state.", "Nearly all the compounds of Fr from which the hull is built are copies of like elements' compounds, so a missing competing phase is likelier than usual."], "values": {"band_gap_eV": 3.72, "gap_type": "direct", "valence_top_at": "Γ", "conduction_bottom_at": "Γ", "least_direct_gap_eV": 3.72, "band_gap_with_spin_orbit_eV": 3.61, "least_direct_gap_with_spin_orbit_eV": 3.61}, "structure": {"cell": {"a": 5.319, "c": 6.915}, "sites": [["Fr", "1a", 0, 0, 0], ["Ta", "1d", "1/3", "2/3", 0.5], ["Te", "1f", "2/3", "1/3", 0.5], ["O", "6l", 0.4008, 0.0085, 0.6591]], "relaxed_in": "r²SCAN", "starting_structure": "a guess, made by putting other elements into another crystal's structure, with its cell estimated from like compounds, by learned potentials and a fit to DFT's volumes"}, "ground_state": {"method": "r²SCAN", "program": "dft", "energy_above_hull_meV_per_atom": 24, "band_gap_eV": 2.68, "band_gap_with_spin_orbit_eV": 2.6, "magnetic_order": "none"}, "run_times": {"this_property": ["HSE06 single point with band energies (9 atoms, 81 k-points, bands at 4 k-points): 25 s on 16 vCPUs (Intel Xeon).", "HSE06 single point (9 atoms, 24 k-points): 7 s on 16 vCPUs (Intel Xeon).", "HSE06+SOC single point (9 atoms, 24 k-points): 3.5 min on 16 vCPUs (Intel Xeon).", "Together these used 65 vCPU-minutes."]}}